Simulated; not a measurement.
{"series": "Two layers of BN, parallel", "what_changes": "the vertical field", "about": "These values are gathered from the members' own records, and the series may have further members that aren't given here. A pair of members is compared in the methods that have both. The methods disagree on it if two put it in opposite orders, each by more than any stated margin, and it's otherwise too close to tell if one is within that margin. Signs are counted likewise. A percentage is null where the mean size is within the margin. Agreement between methods doesn't show that they're right.", "quantities": [{"quantity": "the gap in the first hollow (Ab Bc), in eV", "methods_and_checks": ["Plane-wave PAW DFT in VASP, for free-standing layers with static nuclei, each in its method's own structure. Any values in HSE06 or the RPA are instead single points on the r²SCAN+rVV10 structures. Each layer's type of structure is assumed, and it may never have been made in that form. A stacking's letters are its planes' sites from the bottom, with capitals for the anions and a space between layers. A step is the electrostatic potential in the vacuum above less that below. The response to a field wasn't checked against measurements. The atoms are held."], "members": [{"member": "−2 V/nm", "LDA": 4.166}, {"member": "−1 V/nm", "LDA": 4.25}, {"member": "−0.4 V/nm", "r²SCAN+rVV10": 5.073, "LDA": 4.297}, {"member": "0 V/nm", "r²SCAN+rVV10": 5.104, "LDA": 4.327, "HSE06": 5.753}, {"member": "+0.4 V/nm", "r²SCAN+rVV10": 5.134, "LDA": 4.354}, {"member": "+1 V/nm", "LDA": 4.389}, {"member": "+2 V/nm", "LDA": 4.386}], "agreement": {"margin": 0.003, "all methods": {"on_each_member's_sign": {"agree": 3, "disagree": 0}, "on_each_pair's_order": {"agree": 3, "disagree": 0}}, "r²SCAN+rVV10 against LDA": {"on_each_member's_sign": {"agree": 3, "disagree": 0}, "on_each_pair's_order": {"agree": 3, "disagree": 0}, "mean_difference": 0.778, "mean_absolute_difference_as_percent_of_the_mean_size": 18.0, "mean_absolute_difference_in_changes_between_members_as_percent_of_their_mean_size": 7.0}}}, {"quantity": "the energy of the bridge over the first hollow (Ab Bc), in meV per cell"}]}